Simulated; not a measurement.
{"series": "Diffusion of Rh along interfaces of Cu (fcc)", "what_changes": "the liner or cap", "about": "These values are gathered from the members' own records, and the series may have further members that aren't given here. A pair of members is compared in the methods that have both. The methods disagree on it if two put it in opposite orders, each by more than any stated margin, and it's otherwise too close to tell if one is within that margin. Signs are counted likewise. A percentage is null where the mean size is within the margin. Agreement between methods doesn't show that they're right.", "quantities": [{"quantity": "activation energy in the easiest direction, in eV", "methods_and_checks": ["r²SCAN forms and saddles in the DFT code, from a learned potential's search, with the other methods as single points on those structures, scaled to their own lattices. They're at 0 K, with one defect in a small periodic cell. Each activation energy counts from the lowest state in its own cell, so an interface that binds the mover can have a higher one than the crystal and still carry more. H, B, C, N and O were made to travel only as interstitials. Guests weren't tried inside the liner or cap. This sort missed its lab check, of activation energies along wires' interfaces. Differences between liners or caps were off by 0.39 eV, or 128% of their measured size. Real liners and caps are often amorphous, and ours are crystals."], "members": [{"member": "coincidence interface of Cu(111) with N-terminated TiN(111)", "r²SCAN": 1.66, "PBEsol": 1.93, "RPBE": 1.27}, {"member": "coincidence interface of Cu(111) with N-terminated WC-type TaN(0001)", "r²SCAN": 1.64, "PBEsol": 1.77, "RPBE": 1.16}, {"member": "coincidence interface of Cu(111) with Ru(0001)", "note": "This cell has three times the area of our usual one for this interface, in which a defect can join its own image, so other movers' values in that one aren't strictly comparable.", "r²SCAN": 1.72, "PBEsol": 1.82, "RPBE": 1.57}, {"member": "coincidence interface of Cu(111) with Si-terminated 3C-SiC(111)", "r²SCAN": 2.07, "PBEsol": 2.28, "RPBE": 1.87}, {"member": "coincidence interface of Cu(111) with Ta-terminated WC-type TaN(0001)", "r²SCAN": 1.68, "PBEsol": 1.78, "RPBE": 1.5}, {"member": "coincidence interface of Cu(111) with Ti-terminated TiN(111)", "note": "For Rh as an interstitial, or on a site beside an interstitial Cu atom, at the interface: in this narrow cell it can travel through its periodic image, by a closed row of displaced atoms or by leaving a part of itself behind, which is no lone defect's route. Such forms, and the hops whose proposed paths do so, were set aside, though one such form lies 1.86 eV lower in r²SCAN, at the relaxations' settings. ", "r²SCAN": 1.68, "PBEsol": 1.85, "RPBE": 1.55}, {"member": "coincidence interface of Cu(111) with bcc Ta(110)", "note": "For Rh in place of Cu, with one Cu vacancy, at the interface: in this narrow cell it can travel through its periodic image, by a closed row of displaced atoms or by leaving a part of itself behind, which is no lone defect's route. Such forms, and the hops whose proposed paths do so, were set aside. ", "r²SCAN": 1.83, "PBEsol": 1.95, "RPBE": 1.63}, {"member": "coincidence interface of Cu(111) with β-Si3N4(0001)", "note": "For Rh as an interstitial, or on a site beside an interstitial Cu atom, at the interface: in this narrow cell it can travel through its periodic image, by a closed row of displaced atoms or by leaving a part of itself behind, which is no lone defect's route. Such forms, and the hops whose proposed paths do so, were set aside. ", "r²SCAN": 2.26, "PBEsol": 2.3, "RPBE": 1.99}], "agreement": {"margin": 0.05, "all methods": {"on_each_member's_sign": {"agree": 8, "disagree": 0}, "on_each_pair's_order": {"agree": 16, "disagree": 3, "too_close_to_tell": 9}}, "PBEsol against r²SCAN": {"on_each_member's_sign": {"agree": 8, "disagree": 0}, "on_each_pair's_order": {"agree": 16, "disagree": 1, "too_close_to_tell": 11}, "mean_difference": 0.143, "mean_absolute_difference_as_percent_of_the_mean_size": 7.8, "mean_absolute_difference_in_changes_between_members_as_percent_of_their_mean_size": 34.6}, "RPBE against r²SCAN": {"on_each_member's_sign": {"agree": 8, "disagree": 0}, "on_each_pair's_order": {"agree": 20, "disagree": 0, "too_close_to_tell": 8}, "mean_difference": -0.25, "mean_absolute_difference_as_percent_of_the_mean_size": 13.8, "mean_absolute_difference_in_changes_between_members_as_percent_of_their_mean_size": 57.0}}}, {"quantity": "segregation energy of the lowest state, in eV (negative where it's bound)", "methods_and_checks": ["r²SCAN forms and saddles in the DFT code, from a learned potential's search, with the other methods as single points on those structures, scaled to their own lattices. They're at 0 K, with one defect in a small periodic cell. Each activation energy counts from the lowest state in its own cell, so an interface that binds the mover can have a higher one than the crystal and still carry more. H, B, C, N and O were made to travel only as interstitials. Guests weren't tried inside the liner or cap. This sort missed its lab check, of activation energies along wires' interfaces. Differences between liners or caps were off by 0.39 eV, or 128% of their measured size. Real liners and caps are often amorphous, and ours are crystals."], "members": [{"member": "coincidence interface of Cu(111) with N-terminated TiN(111)", "r²SCAN": 0.02, "PBEsol": 0.01, "RPBE": -0.01}, {"member": "coincidence interface of Cu(111) with N-terminated WC-type TaN(0001)", "r²SCAN": 0.02, "PBEsol": 0.02, "RPBE": 0.01}, {"member": "coincidence interface of Cu(111) with Ru(0001)", "note": "This cell has three times the area of our usual one for this interface, in which a defect can join its own image, so other movers' values in that one aren't strictly comparable.", "r²SCAN": -0.06, "PBEsol": -0.09, "RPBE": -0.08}, {"member": "coincidence interface of Cu(111) with Si-terminated 3C-SiC(111)", "r²SCAN": -0.58, "PBEsol": -0.6, "RPBE": -0.53}, {"member": "coincidence interface of Cu(111) with Ta-terminated WC-type TaN(0001)", "r²SCAN": -0.63, "PBEsol": -0.65, "RPBE": -0.64}, {"member": "coincidence interface of Cu(111) with Ti-terminated TiN(111)", "note": "For Rh as an interstitial, or on a site beside an interstitial Cu atom, at the interface: in this narrow cell it can travel through its periodic image, by a closed row of displaced atoms or by leaving a part of itself behind, which is no lone defect's route. Such forms, and the hops whose proposed paths do so, were set aside, though one such form lies 1.86 eV lower in r²SCAN, at the relaxations' settings. ", "r²SCAN": -0.66, "PBEsol": -0.62, "RPBE": -0.61}, {"member": "coincidence interface of Cu(111) with bcc Ta(110)", "note": "For Rh in place of Cu, with one Cu vacancy, at the interface: in this narrow cell it can travel through its periodic image, by a closed row of displaced atoms or by leaving a part of itself behind, which is no lone defect's route. Such forms, and the hops whose proposed paths do so, were set aside. ", "r²SCAN": -0.86, "PBEsol": -0.84, "RPBE": -0.83}, {"member": "coincidence interface of Cu(111) with β-Si3N4(0001)", "note": "For Rh as an interstitial, or on a site beside an interstitial Cu atom, at the interface: in this narrow cell it can travel through its periodic image, by a closed row of displaced atoms or by leaving a part of itself behind, which is no lone defect's route. Such forms, and the hops whose proposed paths do so, were set aside. ", "r²SCAN": -0.31, "PBEsol": -0.31, "RPBE": -0.28}], "agreement": {"margin": 0.05, "all methods": {"on_each_member's_sign": {"agree": 6, "disagree": 0, "too_close_to_tell": 2}, "on_each_pair's_order": {"agree": 24, "disagree": 0, "too_close_to_tell": 4}}, "PBEsol against r²SCAN": {"on_each_member's_sign": {"agree": 6, "disagree": 0, "too_close_to_tell": 2}, "on_each_pair's_order": {"agree": 24, "disagree": 0, "too_close_to_tell": 4}, "mean_difference": -0.0025, "mean_absolute_difference_as_percent_of_the_mean_size": 4.5, "mean_absolute_difference_in_changes_between_members_as_percent_of_their_mean_size": 6.6}, "RPBE against r²SCAN": {"on_each_member's_sign": {"agree": 6, "disagree": 0, "too_close_to_tell": 2}, "on_each_pair's_order": {"agree": 25, "disagree": 0, "too_close_to_tell": 3}, "mean_difference": 0.0112, "mean_absolute_difference_as_percent_of_the_mean_size": 7.3, "mean_absolute_difference_in_changes_between_members_as_percent_of_their_mean_size": 9.3}}}, {"quantity": "activation energy in the easiest direction less the perfect crystal's, in eV", "methods_and_checks": ["r²SCAN forms and saddles in the DFT code, from a learned potential's search, with the other methods as single points on those structures, scaled to their own lattices. They're at 0 K, with one defect in a small periodic cell. Each activation energy counts from the lowest state in its own cell, so an interface that binds the mover can have a higher one than the crystal and still carry more. H, B, C, N and O were made to travel only as interstitials. Guests weren't tried inside the liner or cap. This sort missed its lab check, of activation energies along wires' interfaces. Differences between liners or caps were off by 0.39 eV, or 128% of their measured size. Real liners and caps are often amorphous, and ours are crystals."], "members": [{"member": "coincidence interface of Cu(111) with N-terminated TiN(111)", "r²SCAN": -0.72, "PBEsol": -0.56, "RPBE": -0.84}, {"member": "coincidence interface of Cu(111) with N-terminated WC-type TaN(0001)", "r²SCAN": -0.74, "PBEsol": -0.73, "RPBE": -0.96}, {"member": "coincidence interface of Cu(111) with Ru(0001)", "note": "This cell has three times the area of our usual one for this interface, in which a defect can join its own image, so other movers' values in that one aren't strictly comparable.", "r²SCAN": -0.66, "PBEsol": -0.68, "RPBE": -0.54}, {"member": "coincidence interface of Cu(111) with Si-terminated 3C-SiC(111)", "r²SCAN": -0.31, "PBEsol": -0.22, "RPBE": -0.24}, {"member": "coincidence interface of Cu(111) with Ta-terminated WC-type TaN(0001)", "r²SCAN": -0.7, "PBEsol": -0.71, "RPBE": -0.62}, {"member": "coincidence interface of Cu(111) with Ti-terminated TiN(111)", "note": "For Rh as an interstitial, or on a site beside an interstitial Cu atom, at the interface: in this narrow cell it can travel through its periodic image, by a closed row of displaced atoms or by leaving a part of itself behind, which is no lone defect's route. Such forms, and the hops whose proposed paths do so, were set aside, though one such form lies 1.86 eV lower in r²SCAN, at the relaxations' settings. ", "r²SCAN": -0.7, "PBEsol": -0.65, "RPBE": -0.56}, {"member": "coincidence interface of Cu(111) with bcc Ta(110)", "note": "For Rh in place of Cu, with one Cu vacancy, at the interface: in this narrow cell it can travel through its periodic image, by a closed row of displaced atoms or by leaving a part of itself behind, which is no lone defect's route. Such forms, and the hops whose proposed paths do so, were set aside. ", "r²SCAN": -0.55, "PBEsol": -0.55, "RPBE": -0.48}, {"member": "coincidence interface of Cu(111) with β-Si3N4(0001)", "note": "For Rh as an interstitial, or on a site beside an interstitial Cu atom, at the interface: in this narrow cell it can travel through its periodic image, by a closed row of displaced atoms or by leaving a part of itself behind, which is no lone defect's route. Such forms, and the hops whose proposed paths do so, were set aside. ", "r²SCAN": -0.13, "PBEsol": -0.2, "RPBE": -0.12}], "agreement": {"margin": 0.05, "all methods": {"on_each_member's_sign": {"agree": 8, "disagree": 0}, "on_each_pair's_order": {"agree": 16, "disagree": 3, "too_close_to_tell": 9}}, "PBEsol against r²SCAN": {"on_each_member's_sign": {"agree": 8, "disagree": 0}, "on_each_pair's_order": {"agree": 16, "disagree": 1, "too_close_to_tell": 11}, "mean_difference": 0.0262, "mean_absolute_difference_as_percent_of_the_mean_size": 9.1, "mean_absolute_difference_in_changes_between_members_as_percent_of_their_mean_size": 34.5}, "RPBE against r²SCAN": {"on_each_member's_sign": {"agree": 8, "disagree": 0}, "on_each_pair's_order": {"agree": 20, "disagree": 0, "too_close_to_tell": 8}, "mean_difference": 0.0187, "mean_absolute_difference_as_percent_of_the_mean_size": 18.4, "mean_absolute_difference_in_changes_between_members_as_percent_of_their_mean_size": 57.7}}}, {"quantity": "activation energy of that mover's dilute flux in the easiest direction less the perfect crystal's, in eV (with the segregation energy counted)", "methods_and_checks": ["r²SCAN forms and saddles in the DFT code, from a learned potential's search, with the other methods as single points on those structures, scaled to their own lattices. They're at 0 K, with one defect in a small periodic cell. Each activation energy counts from the lowest state in its own cell, so an interface that binds the mover can have a higher one than the crystal and still carry more. H, B, C, N and O were made to travel only as interstitials. Guests weren't tried inside the liner or cap. This sort missed its lab check, of activation energies along wires' interfaces. Differences between liners or caps were off by 0.39 eV, or 128% of their measured size. Real liners and caps are often amorphous, and ours are crystals."], "members": [{"member": "coincidence interface of Cu(111) with N-terminated TiN(111)", "r²SCAN": -0.7, "PBEsol": -0.55, "RPBE": -0.85}, {"member": "coincidence interface of Cu(111) with N-terminated WC-type TaN(0001)", "r²SCAN": -0.72, "PBEsol": -0.71, "RPBE": -0.95}, {"member": "coincidence interface of Cu(111) with Ru(0001)", "note": "This cell has three times the area of our usual one for this interface, in which a defect can join its own image, so other movers' values in that one aren't strictly comparable.", "r²SCAN": -0.73, "PBEsol": -0.77, "RPBE": -0.62}, {"member": "coincidence interface of Cu(111) with Si-terminated 3C-SiC(111)", "r²SCAN": -0.89, "PBEsol": -0.82, "RPBE": -0.77}, {"member": "coincidence interface of Cu(111) with Ta-terminated WC-type TaN(0001)", "r²SCAN": -1.34, "PBEsol": -1.36, "RPBE": -1.26}, {"member": "coincidence interface of Cu(111) with Ti-terminated TiN(111)", "note": "For Rh as an interstitial, or on a site beside an interstitial Cu atom, at the interface: in this narrow cell it can travel through its periodic image, by a closed row of displaced atoms or by leaving a part of itself behind, which is no lone defect's route. Such forms, and the hops whose proposed paths do so, were set aside, though one such form lies 1.86 eV lower in r²SCAN, at the relaxations' settings. ", "r²SCAN": -1.36, "PBEsol": -1.27, "RPBE": -1.16}, {"member": "coincidence interface of Cu(111) with bcc Ta(110)", "note": "For Rh in place of Cu, with one Cu vacancy, at the interface: in this narrow cell it can travel through its periodic image, by a closed row of displaced atoms or by leaving a part of itself behind, which is no lone defect's route. Such forms, and the hops whose proposed paths do so, were set aside. ", "r²SCAN": -1.41, "PBEsol": -1.39, "RPBE": -1.3}, {"member": "coincidence interface of Cu(111) with β-Si3N4(0001)", "note": "For Rh as an interstitial, or on a site beside an interstitial Cu atom, at the interface: in this narrow cell it can travel through its periodic image, by a closed row of displaced atoms or by leaving a part of itself behind, which is no lone defect's route. Such forms, and the hops whose proposed paths do so, were set aside. ", "r²SCAN": -0.44, "PBEsol": -0.5, "RPBE": -0.4}], "agreement": {"margin": 0.05, "all methods": {"on_each_member's_sign": {"agree": 8, "disagree": 0}, "on_each_pair's_order": {"agree": 18, "disagree": 4, "too_close_to_tell": 6}}, "PBEsol against r²SCAN": {"on_each_member's_sign": {"agree": 8, "disagree": 0}, "on_each_pair's_order": {"agree": 20, "disagree": 0, "too_close_to_tell": 8}, "mean_difference": 0.0275, "mean_absolute_difference_as_percent_of_the_mean_size": 6.1, "mean_absolute_difference_in_changes_between_members_as_percent_of_their_mean_size": 19.8}, "RPBE against r²SCAN": {"on_each_member's_sign": {"agree": 8, "disagree": 0}, "on_each_pair's_order": {"agree": 20, "disagree": 2, "too_close_to_tell": 6}, "mean_difference": 0.035, "mean_absolute_difference_as_percent_of_the_mean_size": 13.7, "mean_absolute_difference_in_changes_between_members_as_percent_of_their_mean_size": 38.0}}}]}